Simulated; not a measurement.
{"material": "amorphous Si₈₆Al₁₄ oxide", "family": "silicate, aluminate and oxynitride glasses", "design": {"Al": 14, "Mg": 0, "Sr": 0, "La": 0, "Y": 0, "Sc": 0, "Ta": 0, "Ti": 0, "nitrogen": 0}, "nominal_atomic_percent": {"Si": 29.35, "Al": 4.78, "O": 65.87}, "method": "One small cell of this glass, which a learned potential quenched from the melt. r²SCAN in the DFT code relaxed the atoms without spin, in a cell whose volume the potential had set, and HSE06 was run on the result. A gap lies between a cell's highest filled and lowest empty levels at Γ, so tail and defect states count. The formation energy is from the elements' crystals and O₂ and N₂ molecules, with no correction. The quench is many orders of magnitude faster than any real melt's, and the glass has no hydrogen or pores, so a deposited film may be denser or lighter. This composition may crystallise or unmix when it is really melted.", "check_against_measurements": "None of these values has been checked against measurements.", "atoms_in_the_cell": {"Al": 4, "O": 54, "Si": 24}, "shows_crystalline_order": false, "formation_energy_ev_per_atom": -2.945, "r2scan_gap_ev": 5.292, "hse06_gap_ev": 6.416, "relaxation": {"converged": true, "steps": 8, "energy_change_ev": -0.081, "largest_force_left_ev_per_angstrom": 0.015}, "structure_from_the_learned_potential": {"cubic_cell_side_angstrom": 10.701, "positions_angstrom": {"Al": [[5.971, 6.96, 6.014], [0.267, 9.999, 4.779], [1.552, 5.552, 8.668], [7.623, 4.124, 1.616]], "O": [[0.697, 0.471, 1.324], [5.235, 3.423, 4.42], [5.525, 9.676, 1.883], [7.217, 0.175, 7.468], [7.277, 2.496, 1.246], [0.551, 4.21, 8.462], [7.861, 9.046, 9.132], [0.117, 6.183, 5.141], [9.398, 9.438, 5.005], [1.643, 2.048, 7.29], [5.684, 4.952, 9.535], [4.431, 7.302, 9.411], [5.294, 9.666, 8.777], [3.021, 10.209, 1.993], [6.399, 5.673, 7.047], [3.21, 5.132, 8.542], [7.088, 10.569, 4.869], [7.283, 7.952, 5.604], [1.012, 8.773, 6.089], [3.67, 4.621, 2.826], [9.15, 4.818, 1.215], [7.932, 10.54, 1.475], [2.873, 9.056, 8.109], [1.131, 6.606, 9.946], [7.796, 6.397, 9.275], [0.37, 8.861, 8.873], [5.319, 1.371, 6.018], [0.907, 1.887, 9.756], [5.045, 6.283, 4.377], [0.955, 9.386, 3.328], [3.555, 5.434, 0.394], [3.248, 7.07, 2.433], [4.735, 7.883, 6.79], [4.68, 0.883, 3.512], [2.644, 6.981, 4.964], [9.565, 7.767, 10.681], [0.335, 2.991, 1.41], [4.237, 8.924, 4.008], [1.208, 8.716, 0.756], [6.863, 0.701, 9.995], [7.795, 3.893, 8.262], [9.312, 1.466, 0.036], [1.422, 6.873, 7.349], [10.01, 4.342, 3.494], [7.617, 8.616, 3.177], [7.78, 2.238, 6.052], [9.767, 2.241, 7.764], [7.11, 8.018, 0.689], [9.255, 4.324, 6.085], [0.681, 0.919, 5.128], [3.015, 2.149, 5.042], [0.975, 3.634, 5.325], [6.404, 4.88, 2.546], [1.221, 5.354, 1.906]], "Si": [[0.549, 2.615, 8.347], [10.553, 4.431, 1.951], [7.061, 9.21, 1.805], [4.231, 5.689, 9.636], [4.354, 10.134, 2.871], [6.801, 10.241, 8.867], [1.258, 7.121, 5.692], [3.799, 7.38, 3.915], [8.068, 7.761, 10.101], [0.4, 7.969, 10.299], [6.869, 0.898, 6.09], [10.42, 4.581, 5.02], [6.92, 5.251, 8.494], [2.835, 5.604, 1.816], [4.395, 8.44, 8.244], [4.56, 1.961, 4.724], [0.141, 1.694, 0.466], [7.874, 9.129, 4.709], [1.55, 2.14, 5.671], [5.141, 4.744, 3.514], [1.443, 9.855, 1.88], [8.634, 3.174, 7.066], [1.426, 8.548, 7.736], [7.81, 1.159, 0.533]]}}, "structure_relaxed_by_dft": {"cubic_cell_side_angstrom": 10.701, "positions_angstrom": {"Al": [[5.95, 6.967, 6.026], [0.263, 10.004, 4.798], [1.595, 5.545, 8.672], [7.588, 4.106, 1.614]], "O": [[0.68, 0.47, 1.319], [5.214, 3.401, 4.401], [5.545, 9.69, 1.874], [7.22, 0.121, 7.425], [7.256, 2.483, 1.239], [0.55, 4.242, 8.449], [7.876, 9.056, 9.136], [0.122, 6.18, 5.209], [9.42, 9.362, 5.034], [1.666, 2.049, 7.34], [5.704, 4.932, 9.557], [4.467, 7.278, 9.398], [5.315, 9.654, 8.791], [3.021, 10.2, 1.949], [6.381, 5.675, 7.051], [3.243, 5.109, 8.533], [7.165, 10.603, 4.834], [7.228, 7.98, 5.577], [1.041, 8.779, 6.118], [3.623, 4.6, 2.808], [9.122, 4.803, 1.244], [7.946, 10.539, 1.422], [2.884, 9.07, 8.164], [1.18, 6.63, 9.933], [7.771, 6.415, 9.263], [0.371, 8.873, 8.874], [5.337, 1.345, 5.994], [0.922, 1.958, 9.791], [5.002, 6.265, 4.36], [0.961, 9.424, 3.338], [3.554, 5.421, 0.374], [3.225, 7.055, 2.397], [4.716, 7.886, 6.8], [4.643, 0.868, 3.508], [2.603, 6.992, 4.919], [9.568, 7.732, 10.667], [0.303, 2.981, 1.46], [4.226, 8.907, 3.966], [1.181, 8.708, 0.775], [6.884, 0.735, 9.94], [7.811, 3.91, 8.283], [9.313, 1.498, 0.014], [1.482, 6.886, 7.364], [10.04, 4.373, 3.52], [7.659, 8.637, 3.156], [7.775, 2.248, 6.089], [9.789, 2.267, 7.765], [7.118, 8.019, 0.684], [9.226, 4.333, 6.086], [0.657, 0.92, 5.184], [3.004, 2.123, 5.074], [0.969, 3.625, 5.387], [6.36, 4.872, 2.529], [1.202, 5.351, 1.85]], "Si": [[0.56, 2.643, 8.369], [10.534, 4.43, 1.966], [7.083, 9.218, 1.786], [4.254, 5.674, 9.627], [4.351, 10.127, 2.84], [6.814, 10.242, 8.85], [1.265, 7.127, 5.729], [3.77, 7.371, 3.877], [8.063, 7.768, 10.092], [0.402, 7.97, 10.294], [6.89, 0.896, 6.075], [10.428, 4.584, 5.06], [6.916, 5.251, 8.492], [2.815, 5.589, 1.781], [4.404, 8.439, 8.263], [4.541, 1.937, 4.726], [0.135, 1.711, 0.476], [7.886, 9.13, 4.691], [1.545, 2.132, 5.728], [5.09, 4.72, 3.49], [1.44, 9.865, 1.875], [8.638, 3.184, 7.086], [1.453, 8.555, 7.761], [7.814, 1.164, 0.495]]}}, "run_times": ["a learned potential's quench at 7 K/ps in LAMMPS, 4 melts to a run, 4 runs (399 to 401 atoms): 5,359 to 5,476 s each on 4 vCPUs (AMD EPYC).", "a learned potential's quench of 6 small cells in LAMMPS (79 atoms): 321 s on 4 vCPUs (AMD EPYC).", "r²SCAN relaxation, 6 runs (79 to 82 atoms): 33 to 102 s each on 16 vCPUs (Intel Xeon).", "r²SCAN single point, 6 runs (79 to 82 atoms): 6 to 10 s each on 16 vCPUs (AMD EPYC).", "HSE06 single point, 6 runs (79 to 82 atoms): 14 to 22 s each on 16 vCPUs (AMD EPYC, Intel Xeon)."]}